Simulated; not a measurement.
{"material": "P-42₁m AgYTe₂(100) on F-43m InP(110)", "family": "junctions of semiconductors and insulators", "design": {"substrate": "InP", "film": "AgYTe2", "fit": 1}, "method": "One abrupt interface between two stoichiometric slabs in vacuum, at 0 K, with the film strained to the substrate. Indices are on the axes of each space group's standard setting. Each crystal was relaxed beforehand in r²SCAN+rVV10 in VASP. The learned potential PET-MAD ranked its faces and endings, and with D3 chose the arrangement, and but for magnetic metals and some other magnets set the film's thinning and inner displacements and each slab's far face, which DFT holds as they are. r²SCAN+rVV10 in our DFT code (PAW, 480 eV, dipole correction) relaxed up to 6 Å on each side of the interface, and the same atoms of each slab alone, for up to three pairs of endings. The values are those of the pair with the highest work of separation less the cost of its two cuts, which is the potential's less what the bare slabs gain in DFT. Band edges are those of the unstrained bulk crystals in HSE06, plus any spin–orbit shift from r²SCAN in VASP, lined up by the atoms' potentials in each slab's middle, and followed to the interface along any field there.", "check_against_measurements": {"summary": "The valence offsets were compared with published measurements on 103 pairs, whatever face was measured, and the conduction offsets on 40, many of them derived from measured gaps. They were 0.91 and 0.93 eV off (root mean square). Half of the valence offsets were within 0.38 eV, but 19 missed by over 1 eV, and the worst by 3.9 eV. Sorted afterwards, those with a face that is said to be made neutral by a partly filled plane, or with a warning of a field, did no better than predicting no change, and those with a gap of over 6 eV were about 1.2 eV off. The work and the dipole are unchecked. About a fifth of the library was added after this comparison: most of its magnets, ordered alloys and semimetals, every crystal of over 24 atoms, and those with Pr, Nd or a noble gas.", "properties": {"valence offset": {"bar": "missed, with a mean error in a change of 0.92 eV, against a bar of 0.35 and 1.76 for predicting no change", "least_change_taken_as_resolved": "0.95 eV"}, "conduction offset": {"bar": "missed, with a mean error in a change of 0.70 eV, against a bar of 0.35 and 1.42 for predicting no change", "least_change_taken_as_resolved": "0.95 eV"}}}, "known_limit": "Our DFT code often warns that a k-mesh, which is shifted off Γ, lacks the crystal's symmetry. For 107 bulk crystals with that warning, the HSE06 gaps were within 0.1 eV of VASP's. Its effect on the slabs is untested.", "warnings": ["Nothing tests how far the two crystals would react in time, or whether this interface could be grown. Other faces, endings or oxygen contents can give very different values."], "caution": "Some of these results are doubtful; see the notes after them.", "substrate": {"formula": "InP", "space_group": "F-43m", "lattice_lengths_A": [5.886, 5.886, 5.886], "face": "(110)", "cells_in_the_ending": 1, "outer_planes_before_relaxing": "InP, InP at 2.1 Å", "on_the_relaxed_bare_face": "each element's outermost atom lies at a depth of 0.0 Å for P and 0.7 Å for In", "hse06_gap_eV": 1.38, "r2scan_rvv10_gap_without_spin_orbit_coupling_eV": 1.06, "spin_orbit_coupling_included": true, "bare_ionisation_energy_eV": 5.62, "bare_electron_affinity_eV": 4.23}, "film": {"formula": "AgYTe2", "space_group": "P-42_1m", "lattice_lengths_A": [7.124, 7.124, 4.634], "face": "(100)", "cells_in_the_ending": 1, "outer_planes_before_relaxing": "Te, AgY at 1.4 Å, Te at 2.9 Å", "on_the_relaxed_bare_face": "each element's outermost atom lies at a depth of 0.0 Å for Te, 1.6 Å for Y and 2.1 Å for Ag", "note": "The lattice lengths are the unstrained crystal's, and the bare levels the strained film's.", "hse06_gap_eV": 1.44, "r2scan_rvv10_gap_without_spin_orbit_coupling_eV": 1.08, "spin_orbit_coupling_included": true, "bare_ionisation_energy_eV": 5.81, "bare_electron_affinity_eV": 4.37}, "fit": "3 cells of AgYTe₂(100) on 4 of InP(110), with [01-1] along [1-10], in 98.0 Å² and 172 atoms; the film is strained by +3.7% and −4.6% in the plane and +0.7% along its normal", "values": {"valence_offset_eV": 0.48, "conduction_offset_eV": 0.53, "work_of_separation_J_per_m2": 0.68, "shortest_distance_across_A": 2.5, "interface_dipole_eV": 0.67, "alignment": "staggered (type II), with the lower conduction edge in InP and the higher valence edge in AgYTe₂"}, "standard_errors": {}, "definitions": {"valence_offset_eV": "The film's valence edge less the substrate's.", "conduction_offset_eV": "The film's conduction edge less the substrate's.", "work_of_separation_J_per_m2": "The energy to part the interface into two relaxed slabs, with the film still strained.", "shortest_distance_across_A": "The shortest distance between an atom of the substrate and one of the film.", "interface_dipole_eV": "How far joining raises the film's levels against the substrate's, from where a common vacuum level puts them."}, "search": ["the learned potential PET-MAD, with D3's dispersion, relaxed 32 placings, and has a work of separation of 0.65 J/m² for this one", "InP ends, before relaxing and in one cell of its face, in InP, InP at 2.1 Å", "AgYTe₂ ends, before relaxing and in one cell of its face, in Te, AgY at 1.4 Å, Te at 2.9 Å"], "other_endings": [], "bonding": "shortest distance across 2.50 Å (Te–P, the film's atom first); contacts within 1.17 times their covalent radii and 0.7 Å of both atoms' shortest: Te–P 1.0 per nm² at 2.50 Å, Ag–P 1.0 per nm² at 2.60 Å, Ag–In 1.0 per nm² at 2.79 Å, Te–In 2.0 per nm² at 2.79–2.83 Å, Y–P 3.1 per nm² at 2.97–3.19 Å, Y–In 1.0 per nm² at 3.41 Å", "structure": {"cell_A": [[8.324, 0.0, 0.0], [0.0, 11.772, 0.0], [0.0, 0.0, 60.48]], "symbols": "In P In P In P In P In P In P In P In P In P In P In P In P In P In P In P In P In P In P In P In P In P In P In P In P In P In P In P In P In P In P In P In P In P In P In P In P In P In P In P In P In P In P In P In P Te Ag Y Te Te Ag Y Te Te Ag Y Te Te Ag Y Te Te Ag Y Te Te Ag Y Te Te Ag Y Te Te Ag Y Te Te Ag Y Te Te Ag Y Te Te Ag Y Te Te Ag Y Te Te Ag Y Te Te Ag Y Te Te Ag Y Te Te Ag Y Te Te Ag Y Te Te Ag Y Te Te Ag Y Te Te Ag Y Te Te Ag Y Te", "substrate_atoms": 88, "positions_from_the_learned_potential_A": [[8.32, 11.35, 7.36], [2.08, 4.23, 6.7], [2.08, 2.93, 8.92], [0.0, 1.47, 9.02], [0.0, 11.75, 11.12], [2.08, 4.38, 11.06], [2.08, 2.94, 13.16], [0.0, 1.47, 13.16], [0.0, 0.0, 15.25], [2.08, 4.41, 15.25], [2.08, 2.94, 17.33], [0.0, 1.47, 17.33], [0.0, 0.0, 19.41], [2.08, 4.41, 19.41], [2.08, 2.94, 21.49], [0.0, 1.47, 21.49], [8.31, 0.06, 23.65], [2.08, 4.36, 23.56], [2.05, 2.82, 25.62], [8.27, 1.37, 25.87], [8.25, 11.53, 27.96], [2.17, 4.61, 27.42], [8.32, 5.47, 7.36], [2.08, 10.12, 6.7], [2.08, 8.82, 8.92], [0.0, 7.35, 9.02], [0.0, 5.87, 11.12], [2.08, 10.27, 11.06], [2.08, 8.83, 13.16], [0.0, 7.36, 13.16], [0.0, 5.89, 15.25], [2.08, 10.3, 15.25], [2.08, 8.83, 17.33], [0.0, 7.36, 17.33], [0.0, 5.89, 19.41], [2.08, 10.3, 19.41], [2.08, 8.83, 21.49], [0.0, 7.36, 21.49], [0.01, 5.83, 23.5], [2.07, 10.34, 23.57], [2.17, 8.9, 25.69], [0.06, 7.46, 25.44], [8.23, 5.9, 27.36], [2.22, 10.26, 27.94], [4.16, 11.35, 7.36], [6.24, 4.23, 6.7], [6.25, 2.93, 8.92], [4.16, 1.47, 9.02], [4.16, 11.75, 11.12], [6.24, 4.38, 11.06], [6.24, 2.94, 13.16], [4.16, 1.47, 13.16], [4.16, 0.0, 15.25], [6.24, 4.41, 15.25], [6.24, 2.94, 17.33], [4.16, 1.47, 17.33], [4.16, 0.0, 19.41], [6.24, 4.41, 19.41], [6.24, 2.94, 21.49], [4.16, 1.47, 21.49], [4.17, 11.76, 23.51], [6.26, 4.36, 23.64], [6.25, 3.0, 25.87], [4.21, 1.48, 25.55], [4.34, 11.56, 27.38], [6.22, 4.48, 27.97], [4.16, 5.47, 7.36], [6.24, 10.12, 6.7], [6.25, 8.82, 8.92], [4.16, 7.35, 9.02], [4.16, 5.87, 11.12], [6.24, 10.27, 11.06], [6.24, 8.83, 13.16], [4.16, 7.36, 13.16], [4.16, 5.89, 15.25], [6.24, 10.3, 15.25], [6.24, 8.83, 17.33], [4.16, 7.36, 17.33], [4.16, 5.89, 19.41], [6.24, 10.3, 19.41], [6.24, 8.83, 21.49], [4.16, 7.36, 21.49], [4.17, 5.85, 23.57], [6.25, 10.32, 23.55], [6.22, 8.75, 25.56], [4.15, 7.3, 25.63], [4.21, 6.21, 28.02], [6.22, 9.92, 27.79], [8.23, 1.83, 53.78], [4.33, 4.47, 51.69], [7.63, 4.38, 52.22], [1.96, 3.33, 50.8], [6.23, 3.25, 49.88], [7.11, 5.55, 48.49], [6.46, 0.4, 48.51], [1.22, 5.56, 47.09], [7.96, 1.9, 46.36], [4.31, 3.52, 44.93], [7.64, 4.7, 44.94], [1.84, 3.47, 43.5], [6.21, 3.2, 42.78], [7.08, 5.51, 41.35], [6.52, 0.4, 41.35], [1.22, 5.56, 39.92], [7.96, 1.9, 39.19], [4.31, 3.52, 37.76], [7.64, 4.7, 37.77], [1.84, 3.47, 36.33], [6.21, 3.2, 35.6], [6.99, 5.5, 34.18], [6.53, 0.48, 34.16], [1.1, 5.51, 32.84], [8.26, 1.88, 32.09], [4.07, 3.49, 30.91], [7.47, 4.54, 30.63], [1.65, 3.25, 29.43], [2.68, 9.68, 53.78], [7.1, 0.55, 51.69], [2.08, 0.45, 52.22], [4.73, 11.18, 50.8], [0.68, 11.1, 49.88], [1.56, 1.63, 48.49], [0.91, 8.25, 48.51], [4.0, 1.63, 47.09], [2.41, 9.75, 46.36], [7.09, 11.37, 44.93], [2.09, 0.77, 44.94], [4.62, 11.32, 43.5], [0.66, 11.05, 42.78], [1.53, 1.59, 41.35], [0.97, 8.25, 41.35], [4.0, 1.63, 39.92], [2.41, 9.75, 39.19], [7.09, 11.37, 37.76], [2.09, 0.77, 37.77], [4.62, 11.32, 36.33], [0.66, 11.05, 35.6], [1.49, 1.58, 34.38], [1.02, 8.25, 34.08], [3.84, 1.51, 32.96], [2.84, 9.46, 31.87], [7.37, 11.47, 30.63], [2.34, 0.34, 30.46], [5.16, 1.16, 29.67], [5.46, 5.76, 53.78], [1.55, 8.4, 51.69], [4.86, 8.3, 52.22], [7.51, 7.25, 50.8], [3.45, 7.17, 49.88], [4.33, 9.48, 48.49], [3.68, 4.32, 48.51], [6.77, 9.48, 47.09], [5.18, 5.83, 46.36], [1.54, 7.44, 44.93], [4.87, 8.62, 44.94], [7.39, 7.4, 43.5], [3.43, 7.12, 42.78], [4.3, 9.43, 41.35], [3.75, 4.33, 41.35], [6.77, 9.48, 39.92], [5.18, 5.83, 39.19], [1.54, 7.44, 37.76], [4.87, 8.62, 37.77], [7.39, 7.4, 36.33], [3.43, 7.12, 35.6], [4.42, 9.43, 34.24], [3.66, 4.34, 34.14], [6.86, 9.56, 32.68], [5.1, 5.86, 31.94], [2.62, 8.14, 29.3], [5.48, 8.57, 30.18], [8.26, 7.37, 29.74]], "relaxed_positions_A": [[8.32, 11.35, 7.36], [2.08, 4.23, 6.7], [2.08, 2.93, 8.92], [0.0, 1.47, 9.02], [0.0, 11.75, 11.12], [2.08, 4.38, 11.06], [2.08, 2.94, 13.16], [0.0, 1.47, 13.16], [0.0, 0.0, 15.25], [2.08, 4.41, 15.25], [2.08, 2.94, 17.33], [0.0, 1.47, 17.33], [0.0, 0.0, 19.41], [2.08, 4.41, 19.41], [2.08, 2.94, 21.49], [0.0, 1.47, 21.49], [8.3, 0.03, 23.59], [2.07, 4.39, 23.56], [2.06, 2.87, 25.62], [8.24, 1.47, 25.75], [8.2, 11.4, 27.51], [2.2, 4.59, 27.48], [8.32, 5.47, 7.36], [2.08, 10.12, 6.7], [2.08, 8.82, 8.92], [0.0, 7.35, 9.02], [0.0, 5.87, 11.12], [2.08, 10.27, 11.06], [2.08, 8.83, 13.16], [0.0, 7.36, 13.16], [0.0, 5.89, 15.25], [2.08, 10.3, 15.25], [2.08, 8.83, 17.33], [0.0, 7.36, 17.33], [0.0, 5.89, 19.41], [2.08, 10.3, 19.41], [2.08, 8.83, 21.49], [0.0, 7.36, 21.49], [-0.0, 5.86, 23.53], [2.07, 10.34, 23.59], [2.16, 8.91, 25.72], [0.06, 7.47, 25.49], [8.27, 5.88, 27.41], [2.13, 10.31, 28.05], [4.16, 11.35, 7.36], [6.24, 4.23, 6.7], [6.25, 2.93, 8.92], [4.16, 1.47, 9.02], [4.16, 11.75, 11.12], [6.24, 4.38, 11.06], [6.24, 2.94, 13.16], [4.16, 1.47, 13.16], [4.16, 0.0, 15.25], [6.24, 4.41, 15.25], [6.24, 2.94, 17.33], [4.16, 1.47, 17.33], [4.16, 0.0, 19.41], [6.24, 4.41, 19.41], [6.24, 2.94, 21.49], [4.16, 1.47, 21.49], [4.17, 11.75, 23.51], [6.24, 4.39, 23.63], [6.18, 3.06, 25.87], [4.18, 1.49, 25.55], [4.27, 11.6, 27.41], [6.23, 4.51, 27.97], [4.16, 5.47, 7.36], [6.24, 10.12, 6.7], [6.25, 8.82, 8.92], [4.16, 7.35, 9.02], [4.16, 5.87, 11.12], [6.24, 10.27, 11.06], [6.24, 8.83, 13.16], [4.16, 7.36, 13.16], [4.16, 5.89, 15.25], [6.24, 10.3, 15.25], [6.24, 8.83, 17.33], [4.16, 7.36, 17.33], [4.16, 5.89, 19.41], [6.24, 10.3, 19.41], [6.24, 8.83, 21.49], [4.16, 7.36, 21.49], [4.15, 5.87, 23.57], [6.24, 10.29, 23.58], [6.2, 8.74, 25.62], [4.12, 7.31, 25.67], [4.22, 6.22, 28.07], [6.15, 9.94, 27.89], [8.34, 1.69, 53.91], [4.43, 4.33, 51.82], [7.74, 4.23, 52.35], [2.06, 3.18, 50.93], [6.33, 3.1, 50.01], [7.21, 5.41, 48.62], [6.56, 0.25, 48.64], [1.33, 5.41, 47.22], [8.06, 1.76, 46.49], [4.42, 3.37, 45.06], [7.75, 4.55, 45.07], [1.95, 3.32, 43.63], [6.31, 3.05, 42.91], [7.18, 5.36, 41.48], [6.63, 0.26, 41.48], [1.33, 5.41, 40.05], [8.06, 1.76, 39.32], [4.42, 3.37, 37.89], [7.75, 4.55, 37.9], [1.95, 3.32, 36.46], [6.31, 3.05, 35.73], [7.08, 5.34, 34.27], [6.67, 0.32, 34.35], [1.18, 5.34, 32.92], [8.37, 1.61, 32.06], [4.04, 3.41, 31.03], [7.47, 4.38, 30.7], [1.65, 3.13, 29.43], [2.79, 9.54, 53.91], [7.21, 0.4, 51.82], [2.19, 0.31, 52.35], [4.84, 11.03, 50.93], [0.78, 10.95, 50.01], [1.66, 1.48, 48.62], [1.01, 8.1, 48.64], [4.1, 1.49, 47.22], [2.51, 9.6, 46.49], [7.19, 11.22, 45.06], [2.2, 0.63, 45.07], [4.72, 11.17, 43.63], [0.76, 10.9, 42.91], [1.63, 1.44, 41.48], [1.08, 8.11, 41.48], [4.1, 1.49, 40.05], [2.51, 9.6, 39.32], [7.19, 11.22, 37.89], [2.2, 0.63, 37.9], [4.72, 11.17, 36.46], [0.76, 10.9, 35.73], [1.57, 1.43, 34.44], [1.13, 8.06, 34.21], [4.02, 1.41, 33.09], [2.86, 9.42, 31.95], [6.63, 11.35, 31.12], [2.65, 0.37, 30.62], [5.37, 1.36, 29.52], [5.56, 5.61, 53.91], [1.66, 8.25, 51.82], [4.96, 8.15, 52.35], [7.61, 7.11, 50.93], [3.56, 7.03, 50.01], [4.44, 9.33, 48.62], [3.79, 4.18, 48.64], [6.88, 9.34, 47.22], [5.29, 5.68, 46.49], [1.64, 7.3, 45.06], [4.97, 8.47, 45.07], [7.5, 7.25, 43.63], [3.54, 6.98, 42.91], [4.41, 9.29, 41.48], [3.85, 4.18, 41.48], [6.88, 9.34, 40.05], [5.29, 5.68, 39.32], [1.64, 7.3, 37.89], [4.97, 8.47, 37.9], [7.5, 7.25, 36.46], [3.54, 6.98, 35.73], [4.42, 9.28, 34.36], [3.75, 4.22, 34.29], [6.87, 9.31, 32.9], [5.14, 5.75, 32.05], [2.63, 8.12, 29.35], [5.49, 8.42, 30.35], [8.27, 7.25, 29.84]], "largest_force_eV_per_A": 0.018}, "notes_on_the_results": {"warnings": ["The joined cell has rearranged, moving an atom of Te in AgYTe₂ by 2.1 Å, and another search could end elsewhere."]}, "run_times": ["structure search with the learned potential PET-MAD and D3 (172 atoms): 227 s on 16 vCPUs (AMD EPYC).", "r²SCAN+rVV10 potentials and edges of a bulk crystal in our DFT code, 2 runs (2 to 8 atoms): 6 to 13 s each on 16 vCPUs (AMD EPYC, Intel Xeon).", "HSE06 band edges of a bulk crystal in our DFT code, 2 runs (2 to 8 atoms): 19 s each on 16 vCPUs (AMD EPYC, Intel Xeon).", "r²SCAN+rVV10 relaxation of a slab in our DFT code, 3 runs (84 to 172 atoms): 86 to 732 s each on 16 vCPUs (AMD EPYC, Intel Xeon).", "r²SCAN+rVV10 single point of a slab in our DFT code, 3 runs (84 to 172 atoms): 76 to 376 s each on 16 vCPUs (AMD EPYC)."]}